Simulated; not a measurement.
{"formula": "Ca3La2Ag9", "space_group": "C222", "property": "orbital make-up of the electronic states", "method": {"name": "r²SCAN, with Löwdin's projections of the states", "program": "our DFT code", "known_error": "In our tests on 61 crystals, our DFT code and VASP agreed within 0.05 eV on a centre and 1 point on a share nine times in ten, but another choice of orbitals often changes a share by 10 to 60% of itself, and typically moves a centre by 0.1 eV, or by 0.3 for an early metal's d and 0.7 for a metal's p."}, "notes": ["Our DFT code projects the states on free atoms' orbitals, made orthogonal by Löwdin's method, and our own script averages over energy, so counts and shares are approximate.", "A shell's centre is the mean energy of the middle 80% of its filled states, over all its element's atoms, and its marks are the means around their 10% and 90% points. Its count includes its share of the bonds, so a formally empty shell has one too.", "Energies are from the Fermi level, and states are counted down to −12 eV, or −17 for La 5d. A shell may have gaps between its marks, so its centre is a mean and needn't be a level. Weight in a distant band can pull a mark far out, and the centre too.", "Densities of states are of both spins, and are converged to about 5%, except beside narrow peaks and in dips. Those at the Fermi level are averaged over about 0.1 eV, so beside a steep edge they take in its tail.", "The rest of the states lies in shells that aren't named, such as most elements' outer s, or in no orbital, as between the atoms. Most metals' empty p shells aren't projected on, so their neighbours' counts and shares take in part of that weight.", "The empty d shell of Ca is projected on for the shares, and not for the counts.", "The d shells of Ca and La are wide enough to take in part of the neighbours' states, so their weight in the filled states and at the Fermi level can be too high.", "The f shell of La is empty in the free atom, so its count is mixed in from other states, and its weight in the filled states and at the Fermi level depends much on the projection."], "values": {"filled_shells": {"La 5d": {"electrons_per_atom": 2.4, "centre_eV": -1.95, "lower_mark_eV": -5.3, "upper_mark_eV": -0.2}, "La 4f": {"electrons_per_atom": 0.1, "centre_eV": -1.61, "lower_mark_eV": -5.2, "upper_mark_eV": -0.1}, "Ag 4d": {"electrons_per_atom": 9.8, "centre_eV": -5.05, "lower_mark_eV": -5.8, "upper_mark_eV": -4.2}}, "states_at_the_fermi_level_per_eV_per_atom": 0.54, "mean_states_per_eV_per_atom_in_ranges_from_the_fermi_level": {"−1.5 to 0 eV": 0.4, "−0.3 to 0 eV": 0.45, "0 to 0.3 eV": 0.58, "0 to 1.5 eV": 0.91}, "shares_at_the_fermi_level_percent": {"La 5d": 32, "Ca 3d": 21, "La 4f": 4, "Ag 4d": 4, "the rest": 39}, "states_at_the_fermi_level_per_eV_per_atom_of_its_element": {"Ca 3d": 0.53, "La 5d": 1.2, "La 4f": 0.16, "Ag 4d": 0.032}}, "structure": {"cell": {"a": 5.922, "b": 10.504, "c": 10.485}, "sites": [["Ca", "2a", 0, 0, 0], ["Ca", "2b", 0, 0.5, 0], ["Ca", "2c", 0.5, 0, 0.5], ["La", "4k", 0.25, 0.25, 0.7441], ["Ag", "2d", 0, 0, 0.5], ["Ag", "4k", 0.25, 0.25, 0.0654], ["Ag", "4k", 0.25, 0.25, 0.4417], ["Ag", "8l", 0.2322, 0.0594, 0.2554]], "relaxed_in": "r²SCAN", "starting_structure": "a guess, made by putting other elements into another crystal's structure, and relaxing or resizing it with learned potentials"}, "ground_state": {"method": "r²SCAN", "program": "our DFT code", "energy_above_hull_meV_per_atom": 95, "magnetic_order": "none"}, "notes_on_the_results": {"notes": ["Within 1.5 eV of the Fermi level the density of states, per eV and atom and averaged over about 0.1 eV, is highest (4.46) at the upper end of that range. Within 1.5 eV of the Fermi level it is lowest (0.32) at the lower end of that range."]}, "run_times": {"this_property": ["Our DFT code, r²SCAN single point with density of states, 2 runs (14 atoms, 196 k-points, 1,183-point k-mesh for the density of states): 65 s to 2.3 min each on 16 vCPUs.", "Of these, the runs added for the analysis of the shells (methods run: r²SCAN) used 36 vCPU-minutes.", "Of these, the runs added for the analysis of the Fermi level (methods run: r²SCAN) used 17 vCPU-minutes.", "A calculation may also rest on runs that weren't added for it."]}}